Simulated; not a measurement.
{"formula": "Ba3ZnGe3", "space_group": "C2/m", "property": "Bader charges", "method": {"name": "r²SCAN, with Bader's analysis of the density", "program": "our DFT code", "known_error": "In our tests on over 100 crystals, our DFT code's and VASP's mean charges of an element differed by 0.01 e in the median, and by about 0.3 e at most, in perchlorates, where our DFT code's match a calculation with all the electrons."}, "notes": ["Sites are numbered by element in the order of the structure's list, and are given only where an element's atoms differ by 0.05 e or more.", "A Bader charge is not an oxidation state: in a salt it's usually smaller, and in an alloy it also counts how the atoms share the space.", "Our own script averages the atoms' charges, and gives any maximum of the density on a bond between two like atoms of a non-metal or metalloid to those atoms.", "Electrons between the atoms, as in an electride, count as an atom's unless the density has a maximum there."], "caution": "The crystal's structure or ground state is in some doubt; see the notes after the results.", "values": {"mean_charges_e": {"Ba": 1.16, "Zn": -0.11, "Ge": -1.12}, "charges_of_unlike_sites_e": {"Ge1": -0.93, "Ge2": -1.15, "Ge3": -1.3}, "mean_basin_volumes_Å3": {"Ba": 29.5, "Zn": 21.2, "Ge": 32.8}}, "structure": {"cell": {"a": 11.542, "b": 5.043, "c": 15.554, "beta": 112.95}, "sites": [["Ba", "4i", 0.0387, 0, 0.3824], ["Ba", "4i", 0.0976, 0, 0.9236], ["Ba", "4i", 0.254, 0, 0.2298], ["Zn", "4i", 0.2618, 0, 0.6023], ["Ge", "4i", 0.3699, 0, 0.468], ["Ge", "4i", 0.3944, 0, 0.923], ["Ge", "4i", 0.4443, 0, 0.7704]], "relaxed_in": "r²SCAN", "starting_structure": "a guess, made by putting other elements into a known structure and scaling its cell"}, "ground_state": {"method": "r²SCAN", "program": "our DFT code", "energy_above_hull_meV_per_atom": 58, "magnetic_order": "none"}, "notes_on_the_results": {"notes": ["The remaining notes are on the crystal's structure and ground state.", "The ground state's bands, in r²SCAN, touch or overlap only slightly, and that functional can close a real gap."]}, "run_times": {"this_property": ["Our DFT code, r²SCAN single point with Bader charges (14 atoms, 240 k-points): 24 s on 16 vCPUs (AMD EPYC)."]}}